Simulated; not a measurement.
{"title": "Ordered monolayers of R–COOH (R = undecyl) on bare Al(111)", "method": "Plane-wave PAW DFT in VASP 6.6.1, at 0 K with no vibrations. rev-vdW-DF2 relaxed the structures, and r²SCAN+rVV10, optB88-vdW and BEEF-vdW are single points on those. The three vdW-DFs use VASP's recommended PAW datasets at 500 eV, and r²SCAN+rVV10 harder ones at 600 eV. The single points have real-space projectors, a dipole correction and on a metal a finer mesh of k-points than the relaxations. Smearing is Gaussian, of 0.15 eV on a metal and otherwise 0.03, and energies are extrapolated to none. At each density, rigid molecules with extended chains were packed from random starts, the learned potential PET-MAD-S with D3 relaxed and varied the best of those, and DFT relaxed the lowest few. The free molecule is the lowest of up to four conformers, with its chain extended.", "known_errors": "This kind of calculation missed our marks against measured monolayers, each of which was compared at its measured density, or else at the one with the lowest energy per molecule. For 33 layers the change of work function was off by 0.5 to 0.6 eV (69 to 87%, by the functional), mostly too negative, which is about as poor as guessing one value. Only 8 of those were measured from a clean face, and there rev-vdW-DF2 was off by 0.4 eV (56%). The tilts of 22 were off by 23° (109%), mostly too large. The thicknesses of 13 were off by 18%, and the densities of 18 by 19%, both mostly too small. The energies are unchecked. A second, harder search of 55 random layers found a packing over 0.1 eV lower for 3 of them, by up to 0.3 eV (16%). It moved their changes of work function, which depend strongly on the packing, by about 0.14 eV (12%) on average, and by up to 1.6 eV. Finer k-points moved 16 layers' energies by at most 0.02 eV (0.3% on average). The layer is a perfect crystal with at most three molecules in its cell, on a flat face. So small a cell can space the heads unevenly, which overstates a layer's crowding. A real layer has disordered chains, domains and pinholes, and may rebuild the face, as thiolates do on Cu, Ag and Au by binding adatoms. The search started from the stated form of the head, with acidic protons free to move, so another form may be lower. No barrier to forming the layer, or to its falling apart, was calculated. The energies leave out the entropy that a gas loses on binding, and any solvent, so they don't by themselves say which density forms. ", "face": {"name": "bare Al(111)", "made": "The slab was cut from the bulk crystal, with 4 atomic layers. The lowest 2 are held at the bulk's places. It keeps the lattice constants of r²SCAN+rVV10, and was relaxed again in each layer's own cell.", "known_error": "This slab is thin: in single points with six more planes, three layers bound 0.05 to 0.14 eV (3 to 4%) more weakly, and their changes of work function were up to 0.1 eV (8%) more negative."}, "molecule": {"formula": "C₁₂H₂₄O₂", "smiles": "OC(=O)CCCCCCCCCCC", "R": "undecyl"}, "equation": "R–COOH → RCOO* + ½ H₂", "notation": "* marks what is on the face, and a negative energy is downhill from the clean face and the gas. A tilt is from the face's normal, and the thickness runs from the clean face's highest atom to each molecule's highest, both other than H, and is averaged over the cell's molecules. The change of work function is that of the vacuum level over the face, against that under the slab.", "layers": [{"molecules_per_nm²": 4.84, "area_per_molecule_Å²": 20.7, "molecules_in_the_cell": 1, "k_points": "10×10", "energy_of_the_equation_per_molecule_eV": {"rev-vdW-DF2": -2.61, "r²SCAN+rVV10": -2.64, "optB88-vdW": -3.12, "BEEF-vdW": -2.28}, "energy_per_area_in_rev-vdW-DF2_eV_per_nm²": -12.6, "change_of_work_function_eV": {"rev-vdW-DF2": -1.69, "r²SCAN+rVV10": -1.86, "optB88-vdW": -1.64, "BEEF-vdW": -1.6}, "work_function_of_the_clean_slab_eV": {"rev-vdW-DF2": 4.32, "r²SCAN+rVV10": 4.21, "optB88-vdW": 4.26, "BEEF-vdW": 4.32}, "tilt_of_each_tail_degrees": [34], "thickness_Å": 14.6, "gauche_bonds_within_the_cell's_tails": 0, "each_molecule's_bonds_to_the_face_Å": ["O–Al 1.92, O–Al 1.93"], "packings_relaxed_with_the_potential": 58, "DFT's_other_packings_above_it_eV_per_molecule": [0.01, 0.03]}, {"molecules_per_nm²": 4.15, "area_per_molecule_Å²": 24.1, "molecules_in_the_cell": 2, "k_points": "4×9", "energy_of_the_equation_per_molecule_eV": {"rev-vdW-DF2": -2.62, "r²SCAN+rVV10": -2.61, "optB88-vdW": -3.12, "BEEF-vdW": -2.34}, "energy_per_area_in_rev-vdW-DF2_eV_per_nm²": -10.9, "change_of_work_function_eV": {"rev-vdW-DF2": -1.45, "r²SCAN+rVV10": -1.59, "optB88-vdW": -1.41, "BEEF-vdW": -1.37}, "work_function_of_the_clean_slab_eV": {"rev-vdW-DF2": 4.23, "r²SCAN+rVV10": 4.15, "optB88-vdW": 4.21, "BEEF-vdW": 4.27}, "tilt_of_each_tail_degrees": [42, 43], "thickness_Å": 13.4, "gauche_bonds_within_the_cell's_tails": 0, "each_molecule's_bonds_to_the_face_Å": ["O–Al 1.93, O–Al 1.95", "O–Al 1.92, O–Al 1.92"], "packings_relaxed_with_the_potential": 80, "DFT's_other_packings_above_it_eV_per_molecule": [0.04, 0.08]}, {"molecules_per_nm²": 3.63, "area_per_molecule_Å²": 27.6, "molecules_in_the_cell": 1, "k_points": "8×8", "energy_of_the_equation_per_molecule_eV": {"rev-vdW-DF2": -2.6, "r²SCAN+rVV10": -2.59, "optB88-vdW": -3.09, "BEEF-vdW": -2.4}, "energy_per_area_in_rev-vdW-DF2_eV_per_nm²": -9.5, "change_of_work_function_eV": {"rev-vdW-DF2": -1.37, "r²SCAN+rVV10": -1.5, "optB88-vdW": -1.34, "BEEF-vdW": -1.29}, "work_function_of_the_clean_slab_eV": {"rev-vdW-DF2": 4.27, "r²SCAN+rVV10": 4.17, "optB88-vdW": 4.23, "BEEF-vdW": 4.28}, "tilt_of_each_tail_degrees": [49], "thickness_Å": 12.3, "gauche_bonds_within_the_cell's_tails": 0, "each_molecule's_bonds_to_the_face_Å": ["O–Al 1.92, O–Al 1.93"], "packings_relaxed_with_the_potential": 75, "DFT's_other_packings_above_it_eV_per_molecule": [0.02, 0.03]}], "between_the_densities": {"molecules_per_nm²_with_the_lowest_energy_per_molecule": {"rev-vdW-DF2": 4.15, "r²SCAN+rVV10": 4.84, "optB88-vdW": 4.15, "BEEF-vdW": 3.63}, "one_density_is_within_0.05_eV_of_the_lowest_in_every_method": true, "energy_of_each_added_molecule_eV": {"from 3.63 to 4.15 per nm²": {"rev-vdW-DF2": -2.7, "r²SCAN+rVV10": -2.7, "optB88-vdW": -3.4, "BEEF-vdW": -1.9}, "from 4.15 to 4.84 per nm²": {"rev-vdW-DF2": -2.5, "r²SCAN+rVV10": -2.8, "optB88-vdW": -3.1, "BEEF-vdW": -1.9}}, "note": "An added molecule's energy is a small difference between two layers, which magnifies their errors several times."}, "structure_of_one_layer": {"molecules_per_nm²": 4.84, "cell_Å": [[-4.23, -2.442, 0.0], [0.0, -4.885, 0.0], [0.0, 0.0, 42.0]], "atoms_Å": ["Al -2.82 -3.26 1.00 held", "Al -1.41 -4.07 3.30 held", "Al 0.04 0.03 5.76", "Al -2.85 -3.29 8.21", "Al -1.41 -0.81 1.00 held", "Al 0.00 -1.63 3.30 held", "Al -2.85 -4.86 5.70", "Al -1.44 -0.83 7.91", "Al 0.00 -3.26 1.00 held", "Al -2.82 -1.63 3.30 held", "Al -1.41 -2.48 5.70", "Al -0.04 -3.26 8.26", "O -2.94 -3.02 10.11", "C -3.40 -2.00 10.73", "O -4.07 -1.06 10.16", "C -3.09 -1.87 12.19", "C -2.81 -3.19 12.91", "C -2.29 -2.99 14.33", "C -1.99 -4.30 15.05", "C -1.41 -4.11 16.45", "C -1.09 -5.42 17.16", "C -0.49 -5.23 18.56", "C -0.18 -6.54 19.27", "C 0.42 -6.36 20.66", "C 0.72 -7.68 21.36", "C 1.29 -7.51 22.77", "H -3.89 -1.29 12.68", "H -2.18 -1.22 12.23", "H -2.07 -3.75 12.31", "H -3.73 -3.80 12.92", "H -1.37 -2.37 14.30", "H -3.03 -2.40 14.92", "H -2.92 -4.91 15.11", "H -1.28 -4.89 14.44", "H -2.12 -3.52 17.07", "H -0.49 -3.49 16.39", "H -2.01 -6.03 17.24", "H -0.39 -6.01 16.54", "H 0.43 -4.62 18.48", "H -1.19 -4.63 19.18", "H 0.52 -7.13 18.64", "H -1.10 -7.15 19.34", "H -0.28 -5.77 21.29", "H 1.35 -5.76 20.60", "H 1.42 -8.27 20.74", "H -0.21 -8.28 21.41", "H 0.58 -6.96 23.42", "H 1.50 -8.48 23.25", "H 2.23 -6.93 22.75"]}, "run_times": ["rev-vdW-DF2 relaxation of a molecule in VASP, with the learned potential PET-MAD-S choosing the steps, 2 runs (38 atoms): 547 to 549 s each on 32 vCPUs (AMD EPYC).", "single points of a molecule in VASP, in rev-vdW-DF2, optB88-vdW, BEEF-vdW (38 atoms): 533 s on 32 vCPUs (AMD EPYC).", "single points of a molecule in VASP, in r²SCAN+rVV10 (38 atoms): 637 s on 32 vCPUs (AMD EPYC).", "rev-vdW-DF2 relaxation of a molecule in VASP, with the learned potential PET-MAD-S choosing the steps (2 atoms): 160 s on 8 vCPUs (AMD EPYC).", "single points of a molecule in VASP, in rev-vdW-DF2, optB88-vdW, BEEF-vdW (2 atoms): 206 s on 8 vCPUs (AMD EPYC).", "single points of a molecule in VASP, in r²SCAN+rVV10 (2 atoms): 183 s on 8 vCPUs (AMD EPYC).", "search over packings with the learned potential PET-MAD-S and D3, 2 runs (49 to 53 atoms): 201 to 356 s each on 16 vCPUs (AMD EPYC).", "rev-vdW-DF2 relaxation in VASP, with the learned potential PET-MAD-S choosing the steps, 11 runs (12 to 49 atoms): 437 to 1,402 s each on 16 vCPUs (AMD EPYC, Intel Xeon).", "single points in VASP, in rev-vdW-DF2, optB88-vdW, BEEF-vdW, 6 runs (12 to 49 atoms): 534 to 1,537 s each on 16 vCPUs (AMD EPYC, Intel Xeon).", "single points in VASP, in r²SCAN+rVV10, 6 runs (12 to 102 atoms): 706 to 1,623 s each on 32 vCPUs (AMD EPYC, Intel Xeon).", "single points in VASP, in rev-vdW-DF2, with spin (49 atoms): 647 s on 16 vCPUs (AMD EPYC).", "search over packings with the learned potential PET-MAD-S and D3 (102 atoms): 575 s on 32 vCPUs (AMD EPYC).", "rev-vdW-DF2 relaxation in VASP, with the learned potential PET-MAD-S choosing the steps, 6 runs (53 to 102 atoms): 1,207 to 4,012 s each on 32 vCPUs (AMD EPYC, Intel Xeon).", "single points in VASP, in rev-vdW-DF2, optB88-vdW, BEEF-vdW, 4 runs (53 to 102 atoms): 883 to 3,762 s each on 32 vCPUs (AMD EPYC).", "single points in VASP, in rev-vdW-DF2, with spin, 2 runs (53 to 102 atoms): 654 to 1,097 s each on 32 vCPUs (AMD EPYC, Intel Xeon)."]}